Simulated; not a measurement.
{"formula": "LiGd2RhO6", "space_group": "P2_1/c", "property": "plasma frequency and Fermi velocity", "method": {"name": "r²SCAN", "program": "The DFT code and BoltzTraP2 26.3.1", "known_error": "In our tests on 28 metals, its plasma frequencies missed the measured ones by 13% in the median and were mostly too high, most of all in the magnets Fe and FeSn, at 1.7 and 2.6 times the measured."}, "notes": ["BoltzTraP2 interpolated the bands from 1854 irreducible k-points. The sums over the Fermi surface are at 300 K, without spin–orbit coupling. The plasma frequency is Drude's, unscreened. All electrons are taken to have one mean free path λ, which isn't calculated. Correlations that make electrons heavier are left out.", "These are the figures of the magnetic order that is given, and can change much with that order.", "The remaining notes are on the crystal's structure and ground state.", "Without a U, r²SCAN can turn an insulating oxide or halide with moments into a metal.", "r²SCAN can give a metal moments that are too large, or that the real one lacks, and can choose the wrong order."], "caution": "Some of these results are doubtful; see the notes after them.", "values": {"plasma_frequency_eV": 0.64, "rms_fermi_velocity_1e5_m_per_s": 1.01, "resistivity_times_mean_free_path_1e-16_ohm_m2": 131, "lowest_plasma_frequency_eV": 0.44, "highest_plasma_frequency_eV": 0.77, "resistivity_times_mean_free_path_along_best_axis_1e-16_ohm_m2": 92.5, "resistivity_times_mean_free_path_along_worst_axis_1e-16_ohm_m2": 238, "spin_polarisation_of_current_percent": 100}, "structure": {"cell": {"a": 5.286, "b": 5.703, "c": 9.143, "beta": 124}, "sites": [["Li", "2a", 0, 0, 0], ["Gd", "4e", 0.2266, 0.0796, 0.7457], ["Rh", "2d", 0.5, 0, 0.5], ["O", "4e", 0.141, 0.1834, 0.448], ["O", "4e", 0.2749, 0.7105, 0.4452], ["O", "4e", 0.3579, 0.0348, 0.2508]], "relaxed_in": "r²SCAN", "starting_structure": "a guess, made by putting other elements into another crystal's structure, and relaxing or resizing it with learned potentials"}, "ground_state": {"method": "r²SCAN", "program": "dft", "energy_above_hull_meV_per_atom": 5, "magnetic_order": "ferrimagnetic", "kind_of_order_is_decided_in_this_method": false}, "notes_on_the_results": {"notes": ["The plasma frequency is 0.77 eV along b, 0.68 at 4° from the normal to the ab plane and 0.44 at 4° from a, with a root mean square of 0.64.", "The resistivity times λ is 92.5 × 10⁻¹⁶ Ω m² along b, 126 at 6° from the normal to the ab plane and 238 at 6° from a, with a harmonic mean of 131.", "The mean plasma frequency is 0.64 eV for the majority spin and 0.00 eV for the minority spin, which add in squares. In these sums the two spins have 0.18 and 0.00 states per eV and atom. With one relaxation time, the current's spin polarisation is 100%, in favour of the majority spin.", "In this method it has few carriers, whose number rests on a slight overlap of the bands, so these figures are only rough.", "The remaining notes are on the crystal's structure and ground state.", "The magnetic order is undecided, since the lowest states are too close to rank with confidence.", "The ground state leaves out spin–orbit coupling, which is strong on Rh, and can change or remove the moments, and with them the order and any gap."]}, "run_times": {"this_property": ["r²SCAN single point with band energies, 18 runs (20 atoms, 420 k-points, spin-polarised): from 57 s (bands at 220 k-points) to 2.5 min (bands at 265 k-points) on 16 vCPUs (Intel Xeon), summing to 28 min.", "BoltzTraP2, band interpolation and Boltzmann transport, 4 runs (20 atoms, 8 bands): from 3 s (100 irreducible k-points) to 15 s (1,854 irreducible k-points) on 4 vCPUs (AMD EPYC), summing to 25 s.", "Together these used 7.5 vCPU-hours."]}}